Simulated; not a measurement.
{"reaction": "Ti(N(CH3)2)4 + SiH2Cl2 → Ti(N(CH3)2)3(SiHCl2) + HN(CH3)2", "what": "Silylation in the gas: the SiHCl2 of SiH2Cl2 takes the place of N(CH3)2 on Ti, and that leaves with its H.", "about": "One reaction of two uncharged molecules in the gas. The first is a precursor for atomic layer or chemical vapour deposition, a fragment of one or the product of its earlier exchanges, and the other a co-reactant, etchant, by-product or radical that it may meet. Such reactions run where doses overlap, and are only analogues of those on a surface. The reaction was listed by rule, so the same pair may react faster in another way, and its molecules may never have been made. Each is taken as a monomer, though some, such as BH3 and many of Al's, dimerise. Formulas show which atoms are joined, and no multiple bonds.", "method": {"program": "PySCF 2.15.1, in Gaussian basis sets with density fitting. Elements beyond Kr have scalar-relativistic core potentials, and lighter ones no relativity.", "search": "The learned potential OrbMol-v2 searched each molecule's shapes, conformers and spins. It sought the path from random guesses with the bonds half made, and by drawing the free molecules together, and followed each saddle down on both sides. Isomers of one complex are taken to interconvert freely.", "structures": "The lowest few forms of each molecule and the lowest path's saddles were relaxed in ωB97X-D3(BJ), in def2-TZVP with def2-SVP on C and H. So were that path's intermediates, and the reactants' complex and the deepest one where the potential binds them by over 34 kJ/mol, in one whole spin. That functional also gave the harmonic vibrations (by finite differences), the dipoles, the Mayer bond orders and the Hirshfeld charges, whose free atoms are spherical, spin-restricted Hartree–Fock ones.", "energies": "Single points on those structures in def2-TZVPD, with no counterpoise correction. ωB97M-V is the main method, and each molecule has the spin that is lowest in it. Open shells are unrestricted, and so is a singlet saddle, pair's complex or molecule with a partly filled d shell, where ωB97X-D3(BJ) finds that lower. Those states were tested for stability only in that functional, from which the others start. The d⁰ molecules of Cr, Ru and Os were tested too, unless a doubt says otherwise, but are taken as open shells only where all four functionals prefer that by 8 kJ/mol or more, since exact exchange favours it. Other singlet molecules are restricted and untested. r²SCAN has no exact exchange, and usually puts barriers too low. Spin–orbit coupling is left out, but for the levels of free O, OH and halogen atoms, which are from separate first-order PBE0 runs in our DFT code.", "thermal_terms": "Ideal gases at 1 bar, of rigid rotors with unscaled harmonic vibrations, each in one conformer. The entropy of modes under about 100 cm⁻¹ is damped by Grimme's formula. All the methods share these terms.", "rates": "Transition-state theory from the free reactants over each saddle, with Eckart's tunnelling. That is in series with their meeting, as hard spheres 5 Å across, and with the products' parting, by detailed balance with such a meeting (or for a single product, with its falling apart at kT/h). They're forward rates, in the limit of high pressure, with any complex in a steady state. An error of 10 kJ/mol changes one eightfold at 300 °C. The shared entropies' error can be tenfold too, and isn't in the spread."}, "known_errors": ["Against measurements on small molecules, ωB97M-V missed three of our five marks. Its reaction enthalpies are off by 7 kJ/mol on average (8%) in 27 cases with no transition metal, which passed, and by 20 (24%) in 14 with one, which missed. Its 16 rates of abstraction are off threefold on average, which passed. Its 12 other rates are off twentyfold, and their changes between like cases by 106%, which missed. The worst are its only two of transition metals: Ti(NMe2)4 with NH3 is ten million times too slow, for no known reason, and Fe(CO)4 with H2, which changes spin, 20,000 times too fast. Its 20 activation energies are off by 7 kJ/mol (42%), which missed. In that order CCSD(T), which lacks that Ti case, is off by 6%, 16%, elevenfold, eightfold and 21%. Four more cases have no calculated rate. Nearly all the rates are of silanes and germanes, and none is of Mo, W, Ru, Rh or Ir, nor of an exchange between centres, a silylation, an addition to an oxo or a transfer of O.", "In 47 random cases with a rate, most of them small, a separate search from other random starts gave one over ten times higher in 1 (2%), by 300,000 times, and over ten times lower in 2.", "DFT refines only the potential's lowest saddle for a stage, unless that fails. "], "molecules": {"Ti(N(CH3)2)4": {"spin": "singlet", "reacting_bonds": ["Ti–N 1.90 Å, order 0.96"], "dipole_D": 0.0, "symmetry_number": 2}, "SiH2Cl2": {"spin": "singlet", "reacting_bonds": ["H–Si 1.47 Å, order 0.94"], "dipole_D": 1.23, "symmetry_number": 2}, "Ti(N(CH3)2)3(SiHCl2)": {"spin": "singlet", "reacting_bonds": ["Ti–Si 2.56 Å, order 0.83"], "dipole_D": 5.29, "symmetry_number": 1}, "HN(CH3)2": {"spin": "singlet", "reacting_bonds": ["H–N 1.01 Å, order 0.98"], "dipole_D": 1.07, "symmetry_number": 1}}, "reaction_enthalpy_at_298_K_kJ_mol": {"ωB97M-V": 53.7, "PW6B95-D3(BJ)": 45.3, "PBE0-D3(BJ)": 44.2, "r²SCAN-D4": 58.7, "range": "14.5 kJ/mol, 29% of their mean size", "signs": "agree"}, "of_which_zero_point_kJ_mol": 12.1, "reaction_entropy_at_298_K_J_mol_K": 5.1, "ωB97M-V_reaction_free_energy_at_1_bar_kJ_mol": {"100 °C": 51.7, "200 °C": 51.2, "300 °C": 50.7, "400 °C": 50.2}, "paths": [{"whole_spin": "singlet", "tries": 272, "path": "The lowest found. A lower one may exist.", "stages": [{"imaginary_mode_cm-1": "1183i", "enthalpy_over_the_free_reactants_at_298_K_kJ_mol": {"ωB97M-V": 62.8, "PW6B95-D3(BJ)": 55.7, "PBE0-D3(BJ)": 43.4, "r²SCAN-D4": 49.2, "range": "19.4 kJ/mol, 37% of their mean size", "signs": "agree"}, "of_which_zero_point_kJ_mol": 0.1, "entropy_at_298_K_J_mol_K": -178.7, "parting": ["Ti–N 2.04 Å, order 0.61", "H–Si 1.85 Å, order 0.78"], "forming": ["Ti–Si 4.22 Å, order 0.02", "H–N 1.33 Å, order 0.30"], "charge_on_the_first_reactants_atoms_e": 0.32, "structure_Å": "Ti 0.00 0.00 0.00; C 2.71 0.08 1.35; H 3.66 -0.04 0.80; H 2.50 1.16 1.42; H 2.86 -0.31 2.38; N 1.63 -0.60 0.68; C 1.83 -2.03 0.53; H 0.96 -2.51 0.03; H 2.72 -2.26 -0.08; H 1.95 -2.53 1.51; C -1.35 0.23 -2.46; H -2.04 -0.54 -2.83; H -1.05 0.88 -3.30; H -1.91 0.87 -1.74; N -0.19 -0.36 -1.82; C 0.60 -1.18 -2.72; H 0.00 -2.01 -3.13; H 1.46 -1.61 -2.20; H 0.98 -0.57 -3.57; C -0.21 2.15 1.77; H -0.07 1.24 2.38; H -1.18 2.60 2.07; H 0.59 2.86 2.05; N -0.18 1.83 0.36; C -0.33 2.98 -0.51; H -1.30 3.49 -0.35; H -0.26 2.68 -1.56; H 0.47 3.73 -0.31; C -2.83 -0.61 0.78; H -3.01 -0.41 -0.28; H -3.53 -1.41 1.08; H -3.06 0.30 1.36; N -1.44 -1.05 0.99; C -1.22 -1.43 2.38; H -1.49 -0.62 3.08; H -0.16 -1.69 2.54; H -1.83 -2.32 2.64; Cl -0.07 -4.65 -1.37; Si -1.82 -3.76 -0.59; H -1.48 -2.22 0.36; H -2.59 -4.97 -0.16; Cl -2.91 -3.19 -2.32"}, {"imaginary_mode_cm-1": "52i", "enthalpy_over_the_free_reactants_at_298_K_kJ_mol": {"ωB97M-V": 65.6, "PW6B95-D3(BJ)": 56.8, "PBE0-D3(BJ)": 62.0, "r²SCAN-D4": 77.0, "range": "20.2 kJ/mol, 31% of their mean size", "signs": "agree"}, "of_which_zero_point_kJ_mol": 18.7, "entropy_at_298_K_J_mol_K": -192.9, "parting": ["Ti–N 2.18 Å, order 0.47", "H–Si 2.66 Å, order 0.00"], "forming": ["Ti–Si 3.92 Å, order 0.16", "H–N 1.02 Å, order 0.89"], "charge_on_the_first_reactants_atoms_e": 0.5, "structure_Å": "Ti 0.00 0.00 0.00; C 1.83 -2.35 0.44; H 2.90 -2.06 0.49; H 1.58 -2.59 -0.60; H 1.66 -3.25 1.06; N 1.00 -1.25 0.90; C 1.21 -0.90 2.29; H 0.62 0.00 2.56; H 0.90 -1.72 2.97; H 2.27 -0.65 2.48; C 0.05 2.91 -0.99; H 0.59 2.49 -1.85; H -1.03 2.86 -1.17; H 0.35 3.96 -0.86; N 0.38 2.13 0.23; C -0.25 2.72 1.43; H 0.05 3.77 1.55; H 0.07 2.16 2.32; H -1.34 2.66 1.33; C -1.07 -0.73 -2.76; H -0.85 -1.71 -3.23; H -2.04 -0.82 -2.25; H -1.16 0.02 -3.56; N -0.04 -0.37 -1.81; C 1.30 -0.30 -2.39; H 1.60 -1.27 -2.83; H 1.37 0.48 -3.17; H 2.05 -0.05 -1.61; C -2.26 -0.99 1.72; H -2.73 -0.38 2.52; H -1.46 -1.59 2.16; H -3.04 -1.68 1.34; N -1.75 -0.15 0.66; C -2.78 0.63 0.01; H -3.57 -0.01 -0.42; H -3.26 1.33 0.71; H -2.36 1.22 -0.82; Cl 3.42 2.56 -1.18; Si 3.77 1.02 0.35; H 5.23 1.35 0.55; H 1.40 2.23 0.37; Cl 3.08 2.20 2.09"}], "lowest_complexes_found": [{"what": "the reactants' complex", "enthalpy_over_the_free_reactants_at_298_K_kJ_mol": {"ωB97M-V": -26.7, "PW6B95-D3(BJ)": -32.9, "PBE0-D3(BJ)": -27.6, "r²SCAN-D4": -22.0, "range": "10.9 kJ/mol, 40% of their mean size", "signs": "agree"}, "entropy_at_298_K_J_mol_K": -203.5, "parting": ["Ti–N 2.11 Å, order 0.52", "H–Si 1.48 Å, order 0.94"], "forming": ["Ti–Si 3.27 Å, order 0.06", "H–N 2.43 Å, order 0.00"], "other_bonds_between_the_two": ["Ti–Cl 2.73 Å, order 0.36", "N–Si 1.97 Å, order 0.61"], "charge_on_the_first_reactants_atoms_e": 0.21}, {"what": "an intermediate that of the reacting bonds has only the old Ti–N and the new H–N", "enthalpy_over_the_free_reactants_at_298_K_kJ_mol": {"ωB97M-V": 63.0, "PW6B95-D3(BJ)": 57.5, "PBE0-D3(BJ)": 51.4, "r²SCAN-D4": 64.7, "range": "13.3 kJ/mol, 22% of their mean size", "signs": "agree"}, "entropy_at_298_K_J_mol_K": -177.6, "parting": ["Ti–N 2.12 Å, order 0.54", "H–Si 2.22 Å, order 0.53"], "forming": ["Ti–Si 4.29 Å, order 0.03", "H–N 1.08 Å, order 0.71"], "charge_on_the_first_reactants_atoms_e": 0.51}]}], "rates": {"°C": [100, 200, 300, 400], "log10_rate_constant_cm3_per_molecule_and_s": {"ωB97M-V": [-25.7, -23.6, -22.2, -21.2], "PW6B95-D3(BJ)": [-24.5, -22.7, -21.4, -20.5], "PBE0-D3(BJ)": [-25.2, -23.2, -21.8, -20.9], "r²SCAN-D4": [-27.3, -24.8, -23.2, -22.0], "range": [2.8, 2.1, 1.8, 1.5]}, "ωB97M-V_log10_chance_per_collision": [-16.1, -14.1, -12.7, -11.7], "ωB97M-V_limited_at_300_°C_by": "a saddle"}, "doubts": ["Some of these results are doubtful; see the notes after them."], "notes_on_the_results": {"doubts": ["On the potential the singlet saddle's descent towards the reactants stops in a strained form, about 55 kJ/mol over them. The way between the two wasn't sought, so the barrier may be higher."]}, "run_times": ["search over shapes, conformers and spins, with the learned potential OrbMol-v2, 2 runs (32 to 37 atoms): 112 to 176 s each on 16 vCPUs (AMD EPYC, Intel Xeon).", "ωB97X-D3(BJ) relaxations and vibrations, and single points in four functionals, in PySCF (37 atoms): 5,897 s on 16 vCPUs (Intel Xeon).", "search over shapes, conformers and spins, with the learned potential OrbMol-v2, 2 runs (5 to 10 atoms): 13 to 25 s each on 4 vCPUs (AMD EPYC, Intel Xeon).", "ωB97X-D3(BJ) relaxations and vibrations, and single points in four functionals, in PySCF, 2 runs (5 to 10 atoms): 66 to 95 s each on 4 vCPUs (AMD EPYC).", "ωB97X-D3(BJ) relaxations and vibrations, and single points in four functionals, in PySCF (32 atoms): 2,083 s on 32 vCPUs (AMD EPYC).", "search for a reaction's path, with the learned potential OrbMol-v2, 2 runs (42 atoms): 5,116 to 5,585 s each on 16 vCPUs (AMD EPYC, Intel Xeon).", "ωB97X-D3(BJ) saddle search and vibrations, and single points in four functionals, in PySCF, 2 runs (42 atoms): 6,299 to 8,700 s each on 32 vCPUs (AMD EPYC, Intel Xeon).", "ωB97X-D3(BJ) relaxation of a complex, its vibrations, and single points in four functionals, in PySCF, 2 runs (42 atoms): 9,762 to 10,294 s each on 32 vCPUs (AMD EPYC, Intel Xeon)."]}